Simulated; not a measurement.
{"material": "P-6m2 WC(11-20) on P4/mbm KAlF₄(001)", "family": "metals on semiconductors and insulators", "design": {"substrate": "KAlF4", "film": "WC", "fit": 1}, "method": "One abrupt interface between two stoichiometric slabs in vacuum, at 0 K, with the film strained to the substrate. Indices are on the axes of each space group's standard setting. Each crystal was relaxed beforehand in r²SCAN+rVV10 in VASP. The learned potential PET-MAD ranked its faces and endings, and with D3 chose the arrangement, and but for magnetic metals and some other magnets set the film's thinning and inner displacements and each slab's far face, which DFT holds as they are. r²SCAN+rVV10 in our DFT code (PAW, 480 eV, dipole correction) relaxed up to 6 Å on each side of the interface, and the same atoms of each slab alone, for up to three pairs of endings. The values are those of the pair with the highest work of separation less the cost of its two cuts, which is the potential's less what the bare slabs gain in DFT. Band edges are those of the unstrained bulk crystals in HSE06, plus any spin–orbit shift from r²SCAN in VASP, lined up by the atoms' potentials in each slab's middle, and followed to the interface along any field there.", "check_against_measurements": {"summary": "The barriers were compared with published measurements on 249 pairs, whatever face was measured and with a pair's two barriers related by its measured gap, and were 0.45 eV off for electrons and 0.53 for holes (root mean square), with the largest misses on wide gaps. Their differences between two substrates under one metal beat predicting none, though for electrons only narrowly without the gaps of over 5 eV, but those between two metals on one substrate didn't: they were 0.44 eV off against 0.38, though 70% of those measured at 0.2 eV or more had the right sign. The works were compared with those of 62 pairs, mostly from liquid drops on ceramics or glass and then raised by 28% (the median by which the solid metals' calculated surface energies exceed their liquids' measured surface tensions), and were 0.76 J/m² too high on average, most of all on nitrides, SiC and diamond, and their differences were worse than predicting none (1.04 against 0.54 J/m²). The dipole is unchecked. Where two metals' barriers were calculated to differ by 0.65 eV or more, the measured difference was typically a third of that, so a ranking of metals is the calculation's, and may not hold in real contacts. The 25 electron barriers that were calculated at 0.6 eV or less, with 1.5 eV or more for holes, were 0.5 eV too low on average. About a fifth of the library was added after this comparison: most of its magnets, ordered alloys and semimetals, every crystal of over 24 atoms, and those with Pr, Nd or a noble gas. Eleven electron barriers with those metals, seven of them Cr's, were then 0.77 eV off, or 0.43 without Cr on BN, which was 2.2 eV too low. Three more were stopped unfinished.", "properties": {"electron barrier": {"bar": "missed, with an error in a change of substrate of 0.63 eV, against a bar of 0.40 and 1.31 for predicting no change", "least_change_taken_as_resolved": "0.65 eV"}, "hole barrier": {"bar": "missed, with an error in a change of substrate of 0.80 eV, against a bar of 0.40 and 1.71 for predicting no change", "least_change_taken_as_resolved": "0.8 eV"}}, "failed": {"a barrier's change between two metals on one substrate": "an error of 0.44 eV, against a bar of 0.40 and 0.38 for predicting no change", "work of separation": "an error in a change of 1.04 J/m², against a bar of 0.45 and 0.54 for predicting no change"}}, "known_limit": "Against measurements of liquid metals on crystals with a gap, this method's works of separation did worse than predicting no change. They are those of ideal, clean faces, and can be many times the measured ones, above all on diamond, SiC and nitrides.", "warnings": ["Nothing tests how far the two crystals would react in time, or whether this interface could be grown. Other faces, endings or oxygen contents can give very different values."], "caution": "Some of these results are doubtful; see the notes after them.", "substrate": {"formula": "KAlF4", "space_group": "P4/mbm", "lattice_lengths_A": [4.982, 4.982, 6.124], "face": "(001)", "cells_in_the_ending": 1, "outer_planes_before_relaxing": "K, F₂ at 1.3 Å (the cut goes through a plane of K₂, and leaves it partly filled, with K)", "on_the_relaxed_bare_face": "each element's outermost atom lies at a depth of 0.0 Å for K, 0.6 Å for F and 2.4 Å for Al", "hse06_gap_eV": 9.7, "r2scan_rvv10_gap_without_spin_orbit_coupling_eV": 8.24, "spin_orbit_coupling_included": false, "bare_ionisation_energy_eV": 7.91, "bare_electron_affinity_eV": -1.79}, "film": {"formula": "WC", "space_group": "P-6m2", "lattice_lengths_A": [2.905, 2.905, 2.833], "face": "(11-20)", "cells_in_the_ending": 1, "outer_planes_before_relaxing": "WC, WC at 1.5 Å, WC at 2.9 Å", "on_the_relaxed_bare_face": "each element's outermost atom lies at a depth of 0.0 Å for W and 0.0 Å for C", "note": "The lattice lengths are the unstrained crystal's, and the bare levels the strained film's.", "bare_work_function_eV": 4.75}, "fit": "7 cells of WC(11-20) on 4 of KAlF₄(001), with [1-100] along [100], in 99.3 Å² and 256 atoms; the film is strained by +0.5% and −1.0% in the plane and +0.2% along its normal", "values": {"electron_barrier_eV": 4.7, "hole_barrier_eV": 4.99, "work_of_separation_J_per_m2": 0.36, "shortest_distance_across_A": 2.89, "interface_dipole_eV": 1.84}, "standard_errors": {}, "definitions": {"electron_barrier_eV": "The substrate's conduction edge less the Fermi level.", "hole_barrier_eV": "The Fermi level less the substrate's valence edge.", "work_of_separation_J_per_m2": "The energy to part the interface into two relaxed slabs, with the film still strained.", "shortest_distance_across_A": "The shortest distance between an atom of the substrate and one of the film.", "interface_dipole_eV": "How far joining raises the film's levels against the substrate's, from where a common vacuum level puts them."}, "search": ["the learned potential PET-MAD, with D3's dispersion, relaxed 32 placings, and has a work of separation of 0.44 J/m² for this one", "KAlF₄ ends, before relaxing and in one cell of its face, in K, F₂ at 1.3 Å (the cut goes through a plane of K₂, and leaves it partly filled, with K)", "WC ends, before relaxing and in one cell of its face, in WC, WC at 1.5 Å, WC at 2.9 Å"], "other_endings": [], "bonding": "shortest distance across 2.89 Å (C–K, the film's atom first); contacts within 1.17 times their covalent radii and 0.7 Å of both atoms' shortest: C–K 5.0 per nm² at 2.89–3.23 Å, W–K 4.0 per nm² at 3.53–3.61 Å", "structure": {"cell_A": [[4.982, 0.0, 0.0], [0.0, 19.926, 0.0], [0.0, 0.0, 43.2]], "symbols": "K F F Al Al F F F F F F K K F F Al Al F F F F F F K K F F Al Al F F F F F F K K F F Al Al F F F F F F K K F F Al Al F F F F F F K K F F Al Al F F F F F F K K F F Al Al F F F F F F K K F F Al Al F F F F F F K K F F Al Al F F F F F F K K F F Al Al F F F F F F K K F F Al Al F F F F F F K K F F Al Al F F F F F F K W C W C W C W C W C W C W C W C W C W C W C W C W C W C W C W C W C W C W C W C W C W C W C W C W C W C W C W C W C W C W C W C W C W C W C W C W C W C W C W C W C W C W C W C W C W C W C W C W C W C W C W C W C W C W C W C", "substrate_atoms": 144, "positions_from_the_learned_potential_A": [[4.97, 2.48, 6.78], [4.96, 19.92, 7.44], [2.48, 2.5, 7.44], [4.97, 19.93, 9.21], [2.48, 2.49, 9.21], [4.02, 1.54, 9.21], [0.94, 3.44, 9.21], [3.44, 4.02, 9.23], [1.52, 0.96, 9.21], [4.98, 0.01, 10.98], [2.48, 2.48, 10.98], [0.0, 2.49, 12.29], [2.49, 0.0, 12.29], [0.0, 0.0, 13.58], [2.49, 2.49, 13.58], [0.0, 0.0, 15.35], [2.49, 2.49, 15.35], [4.04, 1.55, 15.35], [0.94, 3.44, 15.35], [3.44, 4.04, 15.35], [1.55, 0.94, 15.35], [0.0, 0.0, 17.12], [2.49, 2.49, 17.12], [0.0, 2.49, 18.41], [2.49, 0.0, 18.41], [4.84, 0.12, 19.75], [2.65, 2.4, 19.78], [4.97, 19.87, 21.51], [2.46, 2.44, 21.54], [3.97, 1.44, 21.77], [0.94, 3.41, 21.29], [3.44, 3.96, 21.6], [1.51, 0.89, 21.47], [0.13, 19.69, 23.28], [2.23, 2.51, 23.29], [2.62, 19.91, 23.89], [4.97, 7.47, 6.78], [4.96, 4.97, 7.44], [2.48, 7.48, 7.44], [4.97, 4.98, 9.21], [2.48, 7.47, 9.21], [4.02, 6.52, 9.21], [0.94, 8.42, 9.21], [3.44, 9.0, 9.23], [1.52, 5.95, 9.21], [4.98, 4.99, 10.98], [2.48, 7.47, 10.98], [0.0, 7.47, 12.29], [2.49, 4.98, 12.29], [0.0, 4.98, 13.58], [2.49, 7.47, 13.58], [0.0, 4.98, 15.35], [2.49, 7.47, 15.35], [4.04, 6.53, 15.35], [0.94, 8.42, 15.35], [3.44, 9.02, 15.35], [1.55, 5.93, 15.35], [0.0, 4.98, 17.12], [2.49, 7.47, 17.12], [0.0, 7.47, 18.41], [2.49, 4.98, 18.41], [4.82, 5.05, 19.76], [2.65, 7.36, 19.73], [4.97, 4.94, 21.52], [2.46, 7.43, 21.49], [3.97, 6.44, 21.74], [0.93, 8.38, 21.21], [3.43, 8.96, 21.52], [1.52, 5.88, 21.43], [0.14, 4.85, 23.31], [2.23, 7.53, 23.23], [2.63, 5.05, 23.9], [4.97, 12.45, 6.78], [4.96, 9.96, 7.44], [2.48, 12.46, 7.44], [4.97, 9.96, 9.21], [2.48, 12.46, 9.21], [4.02, 11.51, 9.21], [0.94, 13.4, 9.21], [3.44, 13.98, 9.23], [1.52, 10.93, 9.21], [4.98, 9.97, 10.98], [2.48, 12.45, 10.98], [0.0, 12.45, 12.29], [2.49, 9.96, 12.29], [0.0, 9.96, 13.58], [2.49, 12.45, 13.58], [0.0, 9.96, 15.35], [2.49, 12.45, 15.35], [4.04, 11.51, 15.35], [0.94, 13.4, 15.35], [3.44, 14.0, 15.35], [1.55, 10.91, 15.35], [0.0, 9.96, 17.12], [2.49, 12.45, 17.12], [0.0, 12.45, 18.41], [2.49, 9.96, 18.41], [4.83, 10.02, 19.69], [2.64, 12.35, 19.66], [4.97, 9.92, 21.45], [2.46, 12.41, 21.42], [3.98, 11.43, 21.64], [0.93, 13.36, 21.14], [3.42, 13.94, 21.44], [1.53, 10.86, 21.35], [0.13, 9.82, 23.21], [2.27, 12.49, 23.15], [2.61, 10.04, 23.84], [4.97, 17.43, 6.78], [4.96, 14.94, 7.44], [2.48, 17.45, 7.44], [4.97, 14.94, 9.21], [2.48, 17.44, 9.21], [4.02, 16.49, 9.21], [0.94, 18.38, 9.21], [3.44, 18.97, 9.23], [1.52, 15.91, 9.21], [4.98, 14.95, 10.98], [2.48, 17.43, 10.98], [0.0, 17.44, 12.29], [2.49, 14.94, 12.29], [0.0, 14.94, 13.58], [2.49, 17.44, 13.58], [0.0, 14.94, 15.35], [2.49, 17.44, 15.35], [4.04, 16.49, 15.35], [0.94, 18.38, 15.35], [3.44, 18.98, 15.35], [1.55, 15.89, 15.35], [0.0, 14.94, 17.12], [2.49, 17.44, 17.12], [0.0, 17.44, 18.41], [2.49, 14.94, 18.41], [4.85, 15.07, 19.69], [2.65, 17.33, 19.72], [4.96, 14.88, 21.44], [2.46, 17.38, 21.48], [3.98, 16.39, 21.71], [0.94, 18.35, 21.22], [3.43, 18.91, 21.53], [1.52, 15.83, 21.41], [0.11, 14.68, 23.2], [2.25, 17.43, 23.22], [2.59, 14.94, 23.84], [2.66, 10.96, 36.42], [1.21, 12.38, 36.38], [0.26, 10.96, 35.11], [3.59, 12.38, 35.08], [2.76, 10.96, 33.61], [1.08, 12.38, 33.61], [0.26, 10.96, 32.16], [3.57, 12.39, 32.16], [2.75, 10.96, 30.69], [1.08, 12.38, 30.7], [0.27, 10.96, 29.24], [3.57, 12.38, 29.25], [2.76, 10.96, 27.75], [1.1, 12.38, 27.77], [0.16, 10.96, 26.45], [3.7, 12.38, 26.46], [2.66, 13.81, 36.42], [1.21, 15.23, 36.38], [0.26, 13.81, 35.11], [3.59, 15.23, 35.08], [2.76, 13.81, 33.61], [1.08, 15.23, 33.61], [0.26, 13.81, 32.16], [3.57, 15.23, 32.16], [2.75, 13.81, 30.69], [1.08, 15.23, 30.7], [0.27, 13.81, 29.24], [3.57, 15.23, 29.25], [2.76, 13.81, 27.75], [1.11, 15.23, 27.78], [0.16, 13.81, 26.44], [3.7, 15.23, 26.48], [2.66, 16.65, 36.42], [1.21, 18.08, 36.38], [0.26, 16.66, 35.11], [3.59, 18.08, 35.08], [2.76, 16.66, 33.61], [1.08, 18.08, 33.61], [0.26, 16.66, 32.16], [3.57, 18.08, 32.16], [2.75, 16.66, 30.69], [1.08, 18.08, 30.7], [0.27, 16.66, 29.24], [3.57, 18.08, 29.25], [2.76, 16.66, 27.75], [1.1, 18.08, 27.78], [0.17, 16.65, 26.45], [3.7, 18.07, 26.47], [2.66, 19.5, 36.42], [1.21, 1.0, 36.38], [0.26, 19.5, 35.11], [3.59, 1.0, 35.08], [2.76, 19.5, 33.61], [1.08, 1.0, 33.61], [0.26, 19.5, 32.16], [3.57, 1.0, 32.16], [2.75, 19.5, 30.69], [1.08, 1.0, 30.7], [0.27, 19.5, 29.24], [3.57, 1.0, 29.25], [2.76, 19.5, 27.75], [1.1, 1.0, 27.78], [0.15, 19.5, 26.44], [3.7, 1.0, 26.47], [2.66, 2.42, 36.42], [1.21, 3.84, 36.38], [0.26, 2.42, 35.11], [3.59, 3.84, 35.08], [2.76, 2.42, 33.61], [1.08, 3.84, 33.61], [0.26, 2.42, 32.16], [3.57, 3.85, 32.16], [2.75, 2.42, 30.69], [1.08, 3.85, 30.7], [0.27, 2.42, 29.24], [3.57, 3.84, 29.25], [2.76, 2.42, 27.75], [1.1, 3.84, 27.78], [0.17, 2.42, 26.45], [3.7, 3.84, 26.47], [2.66, 5.27, 36.42], [1.21, 6.69, 36.38], [0.26, 5.27, 35.11], [3.59, 6.69, 35.08], [2.76, 5.27, 33.61], [1.08, 6.69, 33.61], [0.26, 5.27, 32.16], [3.57, 6.69, 32.16], [2.75, 5.27, 30.69], [1.08, 6.69, 30.7], [0.27, 5.27, 29.24], [3.57, 6.69, 29.25], [2.76, 5.27, 27.75], [1.1, 6.69, 27.77], [0.16, 5.26, 26.44], [3.7, 6.69, 26.46], [2.66, 8.11, 36.42], [1.21, 9.54, 36.38], [0.26, 8.12, 35.11], [3.59, 9.54, 35.08], [2.76, 8.12, 33.61], [1.08, 9.54, 33.61], [0.26, 8.12, 32.16], [3.57, 9.54, 32.16], [2.75, 8.12, 30.69], [1.08, 9.54, 30.7], [0.27, 8.11, 29.24], [3.57, 9.54, 29.25], [2.76, 8.11, 27.75], [1.11, 9.53, 27.78], [0.17, 8.11, 26.44], [3.7, 9.53, 26.48]], "relaxed_positions_A": [[4.97, 2.48, 6.78], [4.96, 19.92, 7.44], [2.48, 2.5, 7.44], [4.97, 19.93, 9.21], [2.48, 2.49, 9.21], [4.02, 1.54, 9.21], [0.94, 3.44, 9.21], [3.44, 4.02, 9.23], [1.52, 0.96, 9.21], [4.98, 0.01, 10.98], [2.48, 2.48, 10.98], [0.0, 2.49, 12.29], [2.49, 0.0, 12.29], [0.0, 0.0, 13.58], [2.49, 2.49, 13.58], [0.0, 0.0, 15.35], [2.49, 2.49, 15.35], [4.04, 1.55, 15.35], [0.94, 3.44, 15.35], [3.44, 4.04, 15.35], [1.55, 0.94, 15.35], [0.0, 0.0, 17.12], [2.49, 2.49, 17.12], [0.0, 2.49, 18.41], [2.49, 0.0, 18.41], [4.84, 0.13, 19.77], [2.65, 2.38, 19.79], [4.97, 19.87, 21.53], [2.47, 2.45, 21.55], [3.98, 1.44, 21.8], [0.94, 3.41, 21.3], [3.45, 3.97, 21.59], [1.52, 0.9, 21.51], [0.13, 19.68, 23.31], [2.25, 2.53, 23.3], [2.61, 19.94, 23.86], [4.97, 7.47, 6.78], [4.96, 4.97, 7.44], [2.48, 7.48, 7.44], [4.97, 4.98, 9.21], [2.48, 7.47, 9.21], [4.02, 6.52, 9.21], [0.94, 8.42, 9.21], [3.44, 9.0, 9.23], [1.52, 5.95, 9.21], [4.98, 4.99, 10.98], [2.48, 7.47, 10.98], [0.0, 7.47, 12.29], [2.49, 4.98, 12.29], [0.0, 4.98, 13.58], [2.49, 7.47, 13.58], [0.0, 4.98, 15.35], [2.49, 7.47, 15.35], [4.04, 6.53, 15.35], [0.94, 8.42, 15.35], [3.44, 9.02, 15.35], [1.55, 5.93, 15.35], [0.0, 4.98, 17.12], [2.49, 7.47, 17.12], [0.0, 7.47, 18.41], [2.49, 4.98, 18.41], [4.84, 5.06, 19.76], [2.65, 7.35, 19.73], [4.97, 4.94, 21.53], [2.46, 7.44, 21.49], [3.98, 6.44, 21.74], [0.94, 8.39, 21.2], [3.43, 8.96, 21.5], [1.53, 5.88, 21.45], [0.14, 4.85, 23.31], [2.25, 7.54, 23.23], [2.62, 5.06, 23.86], [4.97, 12.45, 6.78], [4.96, 9.96, 7.44], [2.48, 12.46, 7.44], [4.97, 9.96, 9.21], [2.48, 12.46, 9.21], [4.02, 11.51, 9.21], [0.94, 13.4, 9.21], [3.44, 13.98, 9.23], [1.52, 10.93, 9.21], [4.98, 9.97, 10.98], [2.48, 12.45, 10.98], [0.0, 12.45, 12.29], [2.49, 9.96, 12.29], [0.0, 9.96, 13.58], [2.49, 12.45, 13.58], [0.0, 9.96, 15.35], [2.49, 12.45, 15.35], [4.04, 11.51, 15.35], [0.94, 13.4, 15.35], [3.44, 14.0, 15.35], [1.55, 10.91, 15.35], [0.0, 9.96, 17.12], [2.49, 12.45, 17.12], [0.0, 12.45, 18.41], [2.49, 9.96, 18.41], [4.84, 10.05, 19.7], [2.65, 12.34, 19.69], [4.97, 9.92, 21.45], [2.46, 12.41, 21.44], [3.98, 11.43, 21.68], [0.93, 13.36, 21.15], [3.42, 13.94, 21.46], [1.53, 10.86, 21.38], [0.13, 9.79, 23.22], [2.24, 12.5, 23.17], [2.61, 10.04, 23.8], [4.97, 17.43, 6.78], [4.96, 14.94, 7.44], [2.48, 17.45, 7.44], [4.97, 14.94, 9.21], [2.48, 17.44, 9.21], [4.02, 16.49, 9.21], [0.94, 18.38, 9.21], [3.44, 18.97, 9.23], [1.52, 15.91, 9.21], [4.98, 14.95, 10.98], [2.48, 17.43, 10.98], [0.0, 17.44, 12.29], [2.49, 14.94, 12.29], [0.0, 14.94, 13.58], [2.49, 17.44, 13.58], [0.0, 14.94, 15.35], [2.49, 17.44, 15.35], [4.04, 16.49, 15.35], [0.94, 18.38, 15.35], [3.44, 18.98, 15.35], [1.55, 15.89, 15.35], [0.0, 14.94, 17.12], [2.49, 17.44, 17.12], [0.0, 17.44, 18.41], [2.49, 14.94, 18.41], [4.84, 15.09, 19.71], [2.65, 17.33, 19.74], [4.97, 14.88, 21.46], [2.46, 17.38, 21.5], [3.98, 16.39, 21.74], [0.94, 18.35, 21.24], [3.43, 18.91, 21.55], [1.52, 15.84, 21.44], [0.12, 14.67, 23.22], [2.24, 17.45, 23.24], [2.6, 14.96, 23.8], [2.65, 10.96, 36.37], [1.19, 12.38, 36.34], [0.25, 10.96, 35.07], [3.58, 12.38, 35.04], [2.75, 10.96, 33.57], [1.07, 12.38, 33.57], [0.25, 10.96, 32.12], [3.56, 12.38, 32.12], [2.74, 10.96, 30.66], [1.08, 12.38, 30.67], [0.25, 10.96, 29.21], [3.56, 12.38, 29.21], [2.74, 10.96, 27.74], [1.09, 12.39, 27.75], [0.17, 10.96, 26.4], [3.68, 12.38, 26.43], [2.65, 13.8, 36.37], [1.19, 15.23, 36.34], [0.25, 13.81, 35.07], [3.58, 15.23, 35.04], [2.75, 13.81, 33.57], [1.07, 15.23, 33.57], [0.25, 13.81, 32.12], [3.56, 15.23, 32.12], [2.74, 13.81, 30.66], [1.08, 15.23, 30.67], [0.25, 13.81, 29.21], [3.57, 15.23, 29.21], [2.74, 13.81, 27.74], [1.09, 15.23, 27.75], [0.17, 13.8, 26.38], [3.7, 15.23, 26.46], [2.65, 16.65, 36.37], [1.19, 18.07, 36.34], [0.25, 16.65, 35.07], [3.58, 18.07, 35.04], [2.75, 16.65, 33.57], [1.07, 18.07, 33.57], [0.25, 16.65, 32.12], [3.56, 18.08, 32.12], [2.74, 16.65, 30.66], [1.08, 18.08, 30.67], [0.25, 16.65, 29.21], [3.56, 18.08, 29.21], [2.74, 16.65, 27.74], [1.09, 18.08, 27.75], [0.17, 16.66, 26.39], [3.68, 18.08, 26.43], [2.65, 19.5, 36.37], [1.19, 0.99, 36.34], [0.25, 19.5, 35.07], [3.58, 0.99, 35.04], [2.75, 19.5, 33.57], [1.07, 0.99, 33.57], [0.25, 19.5, 32.12], [3.56, 1.0, 32.12], [2.74, 19.5, 30.66], [1.08, 1.0, 30.67], [0.25, 19.5, 29.21], [3.57, 1.0, 29.21], [2.74, 19.5, 27.74], [1.09, 1.0, 27.75], [0.17, 19.5, 26.38], [3.7, 1.0, 26.45], [2.65, 2.42, 36.37], [1.19, 3.84, 36.34], [0.25, 2.42, 35.07], [3.58, 3.84, 35.04], [2.75, 2.42, 33.57], [1.07, 3.84, 33.57], [0.25, 2.42, 32.12], [3.56, 3.84, 32.12], [2.74, 2.42, 30.66], [1.08, 3.84, 30.67], [0.25, 2.42, 29.21], [3.57, 3.84, 29.21], [2.74, 2.42, 27.74], [1.09, 3.84, 27.75], [0.18, 2.42, 26.38], [3.69, 3.84, 26.44], [2.65, 5.26, 36.37], [1.19, 6.69, 36.34], [0.25, 5.27, 35.07], [3.58, 6.69, 35.04], [2.75, 5.27, 33.57], [1.07, 6.69, 33.57], [0.25, 5.27, 32.12], [3.56, 6.69, 32.12], [2.74, 5.27, 30.66], [1.08, 6.69, 30.67], [0.25, 5.27, 29.21], [3.56, 6.69, 29.21], [2.74, 5.27, 27.74], [1.09, 6.69, 27.75], [0.17, 5.26, 26.39], [3.69, 6.69, 26.43], [2.65, 8.11, 36.37], [1.19, 9.53, 36.34], [0.25, 8.11, 35.07], [3.58, 9.53, 35.04], [2.75, 8.11, 33.57], [1.07, 9.53, 33.57], [0.25, 8.11, 32.12], [3.56, 9.54, 32.12], [2.74, 8.11, 30.66], [1.08, 9.54, 30.67], [0.25, 8.11, 29.21], [3.57, 9.54, 29.21], [2.74, 8.11, 27.74], [1.09, 9.53, 27.75], [0.17, 8.11, 26.38], [3.7, 9.53, 26.45]], "largest_force_eV_per_A": 0.037}, "notes_on_the_results": {"warnings": ["KAlF₄'s bare levels, and so the dipole, are those of its partly filled plane, and may be far from a real surface's. So may the line-up, where the crystals hardly bond."]}, "run_times": ["structure search with the learned potential PET-MAD and D3 (256 atoms): 1,041 s on 16 vCPUs (AMD EPYC).", "r²SCAN+rVV10 potentials and edges of a bulk crystal in our DFT code (12 atoms): 11 s on 16 vCPUs (AMD EPYC).", "HSE06 band edges of a bulk crystal in our DFT code (12 atoms): 6 s on 16 vCPUs (AMD EPYC).", "r²SCAN+rVV10 relaxation of a slab in our DFT code, 3 runs (112 to 256 atoms): 222 to 1,151 s each on 16 vCPUs (Intel Xeon).", "r²SCAN+rVV10 single point of a slab in our DFT code (256 atoms): 660 s on 60 vCPUs (Intel Xeon).", "r²SCAN+rVV10 single point of a slab in our DFT code, 2 runs (112 to 144 atoms): 129 to 223 s each on 16 vCPUs (Intel Xeon)."]}